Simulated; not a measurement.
{"film": "amorphous Ga–Zn oxide (Ga:Zn = 5:1)", "defect": "an added H₂ molecule", "series": "H₂ molecules in amorphous Ga–Zn oxide (Ga:Zn = 5:1), from site to site", "method": "Plane-wave PAW DFT in our DFT code, at the one k-point (¼, ¼, ¼) and at the film's own fixed lattice. r²SCAN found the structures, with the middle of a smooth cutoff at 330 eV in the searches and then at 540 eV. HSE06, DD-PBE0 and HISS are single points at those structures, at 510 eV. DD-PBE0 has 1/ε∞ = 0.309 of exact exchange, by the film's calculated ε∞, and HISS is a double range-separated hybrid. An even number of electrons was relaxed without spin, and then tested for a lower magnetic state in r²SCAN, but in the hybrids only at saddles with a narrow gap. \"HSE06, relaxed\" is no single point, but has each structure converged again in HSE06. At each charge DFT relaxed starting structures about the site, and for a full shell that stayed there a learned potential proposed more. The lowest form at the site was taken, which needn't be the lowest in the cell. Where hops were searched, it then settled, step by step, into any lower minimum that it reaches with its electrons kept, either over less than 0.2 eV or, if that minimum is no hop away, by a way no higher than its lowest hop. Values are for the settled form unless they say otherwise. Only intact H₂ was searched, and a split pair may lie lower. Its turning is treated as a harmonic vibration, which is crude in a wide void. A hop moves an O or H by over 1.5 Å to another site, or changes what an H is bonded to. It keeps any trapped electrons at every minimum and saddle on its way, and in r²SCAN has a barrier back of at least 0.15 eV. Its barrier is r²SCAN's highest saddle over the start, with no zero-point energy or correction for images. Where it has several, those within 0.1 eV of that one were tested too, and some lower ones, as where its prefactor is large. Its rate adds the waiting time over any of them that lengthens the wait by a quarter or more in some method. An untested one may still be the slowest. A rate is along that one way, and counts no time in any minimum but the start. A hop's end may fall further. A single hop may be undone, so these aren't the activation energies of diffusion. Climbing-image nudged elastic bands (NEBs) ran towards the likeliest neighbouring minima. A saddle was sought at each hump, and any that converged was relaxed down both sides, until saddles, or NEBs with no hump, joined the two ends, or a few rounds had run. The lowest hops found are given, with each sort of end in turn. Rates are from harmonic transition-state theory with quantum modes and no thermal expansion, times Skodje and Truhlar's tunnelling factor for a parabolic barrier. A prefactor is one saddle's rate divided by exp(−barrier/kT), so it includes the zero-point energy, which the barrier leaves out. Every method's rate has r²SCAN's prefactor, in which any other mode within 15 cm⁻¹ of zero counts as 15. The modes are the whole cell's, at the lower cutoff. Structures and charges are r²SCAN's. In, Ga and Zn count as bonded to O within 2.65, 2.35 and 2.5 Å, and to H within 2.45, 2.2 and 2.25. A bond to O is broken or made if it passes that by 0.15 Å on both sides. Coordinates are in Å from the O, the vacant site, the H or the middle of two H.", "film's_making": "The film is modelled by 8 cubic, periodic and stoichiometric cells of 174 atoms, with no surface and no hydrogen of their own. A learned potential cooled each from a melt, at 10 K/ps from 1,900 to 700 K, at no pressure. r²SCAN relaxed the cells to zero pressure, though a cube keeps a shear stress of about 1 GPa, and aged them: it put a vacancy (neutral, and +2) or a proton at each O, or a hydride beside each metal atom, relaxed, undid that and relaxed again, and kept any form that was over 0.04 eV lower with no O–O or metal–metal bond. A wider search can still find lower ones. A sputtered or ALD film isn't made so, and its structure may differ.", "known_errors": "At 34 sites r²SCAN's search was repeated with twice the effort and another seed. Of their 50 lowest barriers, 37 stayed within 0.05 eV. The rest moved by a median of 24%, and three several-fold, mostly as the defect began in another form. At the full cutoff and with opposite finite differences, 12 hops' r²SCAN prefactors moved by 0.08 of a decade (root mean square; 20%), but the harmonic approximation itself wasn't tested. Converged again in cells eight times as large, in r²SCAN at the lower cutoff, 61 barriers moved by 0.10 eV (root mean square; 12% of their mean), and most where the defect rearranges the film widely. Nine more had saddles whose filled level lay over r²SCAN's conduction edge or within 0.3 eV of it, and at least four of those ionised. Even with their electrons kept at the defect, the nine fell by 25% on average (17% in HSE06 at those structures), and two by over 75%. At the same structures, 31 r²SCAN barriers differed in VASP by 0.05 eV (root mean square; 6%). Against the RPA at the same structures, 36 barriers of defects with H were on average 12% lower in r²SCAN, and 7 to 8% in HSE06 and DD-PBE0, while HISS's scattered by 12%. For 24 of bare vacancies, the root mean square difference was 5% in HSE06 and DD-PBE0, 10% in r²SCAN and 14% in HISS.", "lab_check": "We found no measured barrier or rate that is known to be this defect's, so these values are unchecked. Models of films' anneals and transistors' drift that were built on like calculations have missed their tests against measurements.", "cell": {"atoms": "Ga60 Zn12 O102", "side_Å": 12.8, "film's_density_g/cm³": 5.2}, "site": "cell 8, site 109, an O that was chosen beside its cell's widest void", "charges": [{"charge": "0", "start": {"hydrogen_is": "H₂", "hydrogen": [{"nearest_O_Å": 2.42, "other_H_Å": 0.744, "Bader_charge_e": -0.02}, {"nearest_O_Å": 2.446, "other_H_Å": 0.744, "Bader_charge_e": 0.01}]}, "search": "33 relaxations at neighbouring places, 28 NEBs and 30 saddles", "hops": [{"hop": "from H₂ to one H on metal and a hydroxyl", "saddles_on_the_way": 1, "H_moves_Å": [0.94, 1.88], "film's_change": {"furthest_move": "Ga by 0.73 Å", "move_over_0.5_Å": "1 Ga", "bonds_broken": "2 Ga–O"}, "saddle": {"its_unstable_mode_moves_most": "H", "hydrogen": [{"nearest_O_Å": 2.247, "its_metals": "Ga at 1.85 Å (5 O)", "other_H_Å": 1.0, "Bader_charge_e": -0.43}, {"nearest_O_Å": 1.262, "next_O_Å": 2.36, "between_those_O_Å": 2.48, "nearest_O's_metals": "Ga at 1.85 Å (4 O), Ga at 1.94 Å (5 O)", "other_H_Å": 1.0, "Bader_charge_e": 0.41}], "atoms_within_3.5_Å_of_the_moving_H_xyz": "H 0.00 0.00 0.00; H 0.31 0.64 0.70; O -0.18 -0.68 -1.05; O 2.16 0.10 -0.94; Ga 0.72 0.62 -2.17; O -0.59 1.87 -1.50; O 0.66 -2.16 1.05; Ga 1.80 -1.73 -0.34; Ga 2.02 1.36 0.66; Ga -2.19 1.35 -0.71; O -2.47 0.66 1.02; Ga -1.81 -1.41 -1.52; O -2.10 -2.35 0.00; O 2.63 -0.09 1.81; O 1.75 2.83 -0.54; Ga -2.99 -1.18 1.06; O -2.97 0.02 -1.73; Ga 1.36 -1.75 2.69", "imaginary_wavenumber_cm⁻¹": 961}, "end": {"hydrogen_is": "one H on metal and a hydroxyl", "hydrogen": [{"nearest_O_Å": 2.635, "its_metals": "Ga at 1.57 Å (4 O)", "other_H_Å": 2.182, "Bader_charge_e": -0.44}, {"nearest_O_Å": 0.974, "next_O_Å": 2.01, "between_those_O_Å": 2.83, "nearest_O's_metals": "Ga at 1.92 Å (5 O), Ga at 1.97 Å (5 O)", "other_H_Å": 2.182, "Bader_charge_e": 0.61}]}, "end_over_the_start_eV": {"r²SCAN": 0.23, "HSE06": 0.21, "DD-PBE0": 0.23, "HISS": 0.31, "HSE06, relaxed": 0.21}, "barrier_eV": {"r²SCAN": 0.79, "HSE06": 0.83, "DD-PBE0": 0.88, "HISS": 1.0, "HSE06, relaxed": 0.83}, "barrier's_range_across_methods": {"eV": 0.2, "percent_of_their_mean": 23}, "zero-point_change_eV": -0.03, "rates": {"100 °C": {"prefactor_THz": 9.2, "log10_of_the_rate_per_second": {"r²SCAN": 2.2, "HSE06": 1.8, "DD-PBE0": 1.1, "HISS": -0.5, "HSE06, relaxed": 1.7}, "range_in_decades": 2.7, "H's_rate_over_D's": 2.9}, "250 °C": {"prefactor_THz": 3.8, "log10_of_the_rate_per_second": {"r²SCAN": 4.9, "HSE06": 4.6, "DD-PBE0": 4.1, "HISS": 3.0, "HSE06, relaxed": 4.6}, "range_in_decades": 1.9, "H's_rate_over_D's": 2.4}, "400 °C": {"prefactor_THz": 2.3, "log10_of_the_rate_per_second": {"r²SCAN": 6.4, "HSE06": 6.1, "DD-PBE0": 5.8, "HISS": 4.9, "HSE06, relaxed": 6.1}, "range_in_decades": 1.5, "H's_rate_over_D's": 2.2}}}, {"hop": "H₂ moves to another place", "saddles_on_the_way": 1, "H_moves_Å": [3.76, 4.47], "film's_change": {"furthest_move": "O by 0.15 Å"}, "saddle": {"its_unstable_mode_moves_most": "H", "hydrogen": [{"nearest_O_Å": 1.913, "its_metals": "Zn at 2.13 Å (4 O)", "other_H_Å": 0.742, "Bader_charge_e": 0.03}, {"nearest_O_Å": 2.069, "its_metals": "Zn at 2.13 Å (4 O)", "other_H_Å": 0.742, "Bader_charge_e": -0.05}], "atoms_within_3.5_Å_of_the_moving_H_xyz": "H 0.00 0.00 0.00; H 0.04 -0.68 0.28; O -1.65 1.25 0.01; O 1.18 1.14 -1.31; Zn 2.12 -0.27 0.00; Ga -0.40 2.07 -1.11; Ga -1.82 0.25 1.65; O 1.27 -2.12 0.63; O -1.69 -1.54 1.46; O -0.38 0.80 2.82; O 2.32 -1.11 -1.74; Ga -0.22 -2.55 1.85; Ga -3.08 0.63 -1.05; Ga 1.90 0.33 -2.87", "imaginary_wavenumber_cm⁻¹": 402}, "end": {"hydrogen_is": "H₂", "hydrogen": [{"nearest_O_Å": 2.071, "its_metals": "Zn at 2.08 Å (4 O)", "other_H_Å": 0.754, "Bader_charge_e": 0.06}, {"nearest_O_Å": 2.371, "its_metals": "Zn at 1.95 Å (4 O)", "other_H_Å": 0.754, "Bader_charge_e": -0.05}]}, "end_over_the_start_eV": {"r²SCAN": 0.21, "HSE06": 0.21, "DD-PBE0": 0.19, "HISS": 0.17, "HSE06, relaxed": 0.21}, "barrier_eV": {"r²SCAN": 1.03, "HSE06": 1.02, "DD-PBE0": 1.03, "HISS": 1.08, "HSE06, relaxed": 1.02}, "barrier's_range_across_methods": {"eV": 0.06, "percent_of_their_mean": 6}, "zero-point_change_eV": 0.03, "rates": {"100 °C": {"prefactor_THz": 4.0, "log10_of_the_rate_per_second": {"r²SCAN": -1.3, "HSE06": -1.2, "DD-PBE0": -1.3, "HISS": -1.9, "HSE06, relaxed": -1.2}, "range_in_decades": 0.8, "H's_rate_over_D's": 1.2}, "250 °C": {"prefactor_THz": 4.7, "log10_of_the_rate_per_second": {"r²SCAN": 2.7, "HSE06": 2.9, "DD-PBE0": 2.7, "HISS": 2.3, "HSE06, relaxed": 2.8}, "range_in_decades": 0.6, "H's_rate_over_D's": 1.3}, "400 °C": {"prefactor_THz": 5.0, "log10_of_the_rate_per_second": {"r²SCAN": 5.0, "HSE06": 5.1, "DD-PBE0": 5.0, "HISS": 4.6, "HSE06, relaxed": 5.1}, "range_in_decades": 0.4, "H's_rate_over_D's": 1.3}}}, {"hop": "from H₂ to one H on metal and a hydroxyl", "saddles_on_the_way": 1, "H_moves_Å": [0.91, 1.63], "film's_change": {"furthest_move": "Ga by 0.71 Å", "move_over_0.5_Å": "1 Ga", "bonds_broken": "2 Ga–O", "bonds_made": "1 Ga–O"}, "saddle": {"its_unstable_mode_moves_most": "H", "hydrogen": [{"nearest_O_Å": 2.265, "its_metals": "Ga at 1.83 Å (5 O)", "other_H_Å": 1.056, "Bader_charge_e": -0.44}, {"nearest_O_Å": 1.226, "next_O_Å": 2.43, "between_those_O_Å": 2.64, "nearest_O's_metals": "Ga at 1.86 Å (5 O), Ga at 1.93 Å (5 O), Zn at 2.42 Å (5 O)", "other_H_Å": 1.056, "Bader_charge_e": 0.44}], "atoms_within_3.5_Å_of_the_moving_H_xyz": "H 0.00 0.00 0.00; H 0.05 1.05 -0.07; O 0.24 -1.20 0.11; Ga 1.35 -1.15 -1.47; Ga 1.13 -1.11 1.73; O -0.37 -0.47 -2.35; Ga 1.66 1.89 -0.29; O 2.38 0.50 0.88; O 1.82 0.67 -1.92; O -2.81 1.18 0.04; O -2.37 -1.84 -0.98; O 0.96 0.11 3.05; Ga 0.37 1.08 -3.16; Ga -3.31 -0.66 0.05; Zn -1.02 -3.20 -0.41; O -0.88 2.29 -2.38; Ga -2.09 -0.97 -2.55; O 1.32 2.92 1.34", "imaginary_wavenumber_cm⁻¹": 1047}, "end": {"hydrogen_is": "one H on metal and a hydroxyl", "hydrogen": [{"nearest_O_Å": 2.657, "its_metals": "Ga at 1.57 Å (4 O)", "other_H_Å": 2.254, "Bader_charge_e": -0.44}, {"nearest_O_Å": 0.976, "next_O_Å": 2.16, "between_those_O_Å": 2.64, "nearest_O's_metals": "Ga at 1.92 Å (5 O), Ga at 1.99 Å (5 O), Zn at 2.30 Å (5 O)", "other_H_Å": 2.254, "Bader_charge_e": 0.62}]}, "end_over_the_start_eV": {"r²SCAN": 0.58, "HSE06": 0.57, "DD-PBE0": 0.59, "HISS": 0.68, "HSE06, relaxed": 0.57}, "barrier_eV": {"r²SCAN": 1.07, "HSE06": 1.12, "DD-PBE0": 1.18, "HISS": 1.33, "HSE06, relaxed": 1.08}, "barrier's_range_across_methods": {"eV": 0.25, "percent_of_their_mean": 22}, "zero-point_change_eV": -0.05, "rates": {"100 °C": {"prefactor_THz": 75.0, "log10_of_the_rate_per_second": {"r²SCAN": -0.6, "HSE06": -1.2, "DD-PBE0": -2.0, "HISS": -4.0, "HSE06, relaxed": -0.7}, "range_in_decades": 3.4, "H's_rate_over_D's": 3.4}, "250 °C": {"prefactor_THz": 26.0, "log10_of_the_rate_per_second": {"r²SCAN": 3.1, "HSE06": 2.6, "DD-PBE0": 2.1, "HISS": 0.6, "HSE06, relaxed": 3.0}, "range_in_decades": 2.4, "H's_rate_over_D's": 2.6}, "400 °C": {"prefactor_THz": 14.0, "log10_of_the_rate_per_second": {"r²SCAN": 5.1, "HSE06": 4.8, "DD-PBE0": 4.3, "HISS": 3.2, "HSE06, relaxed": 5.1}, "range_in_decades": 1.9, "H's_rate_over_D's": 2.3}}}]}], "note_on_the_runs": "A run of rough relaxations has up to four, with the time of all and the steps of the longest.", "run_times": ["rough r²SCAN relaxations of a search, in our DFT code, 9 runs (176 atoms): 182 to 1,218 s each on 4 vCPUs (AMD EPYC, Intel Xeon).", "rough r²SCAN bands, with their saddles and descents, in our DFT code, 22 runs (176 atoms): 410 to 5,650 s each on 4 vCPUs (AMD EPYC, Intel Xeon).", "rough r²SCAN bands, with their saddles and descents, in our DFT code, 6 runs (176 atoms): 403 to 3,782 s each on 8 vCPUs (AMD EPYC, AMD EPYC 9755).", "r²SCAN saddle search and single point, in our DFT code, 3 runs (176 atoms): 390 to 565 s each on 8 vCPUs (AMD EPYC 9755, Intel Xeon).", "single points in HSE06, DD-PBE0, HISS, with the search for lower states, in our DFT code, 6 runs (176 atoms): 38 to 52 s each on one H100.", "HSE06 saddle search and single point, in our DFT code, 3 runs (176 atoms): 25 to 85 s each on one H100.", "r²SCAN relaxation and single point, in our DFT code, 3 runs (176 atoms): 318 to 422 s each on 8 vCPUs (AMD EPYC 9755).", "HSE06 relaxation and single point, in our DFT code, 3 runs (176 atoms): 20 to 25 s each on one H100.", "the whole cell's rough r²SCAN force constants, by finite differences, in our DFT code, 4 runs (176 atoms): 3,051 to 7,217 s each on 16 vCPUs (AMD EPYC, AMD EPYC 9755)."]}